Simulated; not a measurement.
{"property": "segregation of a dopant, solute or vacancy to a planar fault", "host": "SiC", "host_structure": "4H", "fault": "triple Shockley stacking fault (5,3) on (0 0 0 1)", "guest": "Sc on a site of Si, at a charge of −1", "series": ["Guests on sites of Si at the triple Shockley stacking fault (5,3) on (0 0 0 1) in 4H-SiC"], "definition": "A segregation energy is that of the cell with the guest at a site, less that with it at the reference, 13.5 Å from the fault's middle. A negative one means that the fault binds the guest. The fault's numbers are Zhdanov's, counted towards the Si face. The cell has a uniform background of opposite charge, and no free carriers. The record is for this charge alone, which needn't be the stable one. The fault is polar: in r²SCAN an electron's potential energy steps by −0.251 eV across it, as the height rises towards the cation face. So a negative guest lies 0.251 eV higher anywhere below the fault, until free carriers screen the step. Its energies are shifted to count from the crystal on the other side, with the repeated cell's own field taken out. Every method takes r²SCAN's step, so they agree more than they otherwise would. The perfect crystal has two unlike sites, and the reference is the lower, which is cubic. Far from the fault the hexagonal one lies 0.258 eV higher in r²SCAN, and that much of such a site's energy isn't the fault's doing.", "method": "r²SCAN in VASP 6.6.1, with plane waves and PAW, in a fixed periodic cell of 288 sites, in which the faults lie 30 Å apart and the guest 10.7 Å from its images. The learned potential PET-MAD, which knows no charge, relaxed 24 starts, with the guest or its neighbours pushed off each site. r²SCAN relaxed every atom, from each ideal site, shaken and without symmetry. It took the PAW files C, Si and Sc_sv, and our own optimiser moved the atoms. Any Bader charges are critic2's, on VASP's grid, and any moments are within the PAW spheres. The plane waves had a cutoff of 500 eV, with Gaussian smearing of 0.01 eV, and energies are taken to zero width. The k-mesh was 2×2×1, shifted off Γ. Each final structure was run with and without spin, unless it had closed shells and a gap of over 0.4 eV, and the lower state kept. HSE06 and PBEsol repeated the main sites as single points on r²SCAN's structures, at 500 and 500 eV. The structures were scaled by 1.001 for PBEsol, which brings the pure host to that functional's own volume. HSE06 began from r²SCAN's spin, at the one k-point (¼, ¼, ¼) and with a coarser grid for the orbitals, and its energies add r²SCAN's change from those to its own mesh and grid. There is no spin–orbit coupling, and no vibration or temperature. Neighbours are listed out to 2.30 Å, or to 1.22 times the nearest one's distance if that is more. The clean fault's and the perfect crystal's values are from smaller cells, with their own meshes and cutoffs. VASP's warning BRMIX is harmless where it comes from starting a charged cell with neutral atoms' densities.", "known_errors": "No segregation energy has been checked against a measurement. Wider or longer cells moved ten guests' energies by 0.003 eV (3%) on average, and at most by 0.019. A search with about three times the starts, and harder shakes, changed one of 32 cases drawn at random by over 0.01 eV: an interstitial H, by 0.08. None of those guests had a lone pair. Any checks and tests that are quoted were made in another program, our DFT code, on like cells. On 33 cases in semiconductors, the two programs' segregation energies differed on average by 0.005 eV (2%) in r²SCAN and 0.004 (2%) in HSE06, and at most by 0.04 of 1.5 eV.", "segregation_energy_on_the_site_nearest_the_fault's_middle_eV": {"r2SCAN": 0.328, "HSE06": 0.324, "PBEsol": 0.29}, "agreement": "The methods agree on the sign. They span 0.038, or 12% of their mean size.", "lowest_site_near_the_fault": {"height_ang": 4.09, "segregation_energy_eV": {"r2SCAN": 0.083, "HSE06": 0.083, "PBEsol": 0.086}}, "sites": [{"height_ang": -0.95, "segregation_energy_eV": {"r2SCAN": 0.328, "HSE06": 0.324, "PBEsol": 0.29}, "r2SCAN": {"without_the_guest": {"stacking": "cubic", "neighbours_ang": "4 C at 1.884"}, "neighbours_ang": "3 C at 2.102, 1 C at 2.113", "move_off_the_site_ang": 0.01, "bader_charge_e": 1.7, "gap_on_a_mesh_that_misses_the_band_edges_eV": 2.26}}, {"height_ang": 1.57, "segregation_energy_eV": {"r2SCAN": 0.318, "HSE06": 0.303, "PBEsol": 0.293}, "r2SCAN": {"without_the_guest": {"stacking": "hexagonal", "neighbours_ang": "3 C at 1.885, 1 C at 1.893"}, "neighbours_ang": "3 C at 2.103, 1 C at 2.109", "move_off_the_site_ang": 0.0, "bader_charge_e": 1.7, "gap_on_a_mesh_that_misses_the_band_edges_eV": 2.17}}, {"height_ang": -3.46, "segregation_energy_eV": {"r2SCAN": 0.417}, "r2SCAN": {"without_the_guest": {"stacking": "cubic", "neighbours_ang": "3 C at 1.883, 1 C at 1.888"}, "neighbours_ang": "3 C at 2.101, 1 C at 2.112", "move_off_the_site_ang": 0.01, "bader_charge_e": 1.7, "gap_on_a_mesh_that_misses_the_band_edges_eV": 2.18}}, {"height_ang": 4.09, "segregation_energy_eV": {"r2SCAN": 0.083, "HSE06": 0.083, "PBEsol": 0.086}, "r2SCAN": {"without_the_guest": {"stacking": "cubic", "neighbours_ang": "4 C at 1.884"}, "neighbours_ang": "3 C at 2.107, 1 C at 2.140", "move_off_the_site_ang": 0.08, "bader_charge_e": 1.7, "gap_on_a_mesh_that_misses_the_band_edges_eV": 2.05}}, {"height_ang": -13.53, "role": "the reference", "stands_at_eV": 0.251, "r2SCAN": {"without_the_guest": {"stacking": "cubic", "neighbours_ang": "4 C at 1.884"}, "neighbours_ang": "3 C at 2.107, 1 C at 2.140", "move_off_the_site_ang": 0.07, "bader_charge_e": 1.7, "gap_on_a_mesh_that_misses_the_band_edges_eV": 1.91}}, {"height_ang": 14.15, "segregation_energy_eV": {"r2SCAN": 0.258}, "r2SCAN": {"without_the_guest": {"stacking": "hexagonal", "neighbours_ang": "3 C at 1.885, 1 C at 1.892"}, "neighbours_ang": "3 C at 2.103, 1 C at 2.109", "move_off_the_site_ang": 0.0, "bader_charge_e": 1.7, "gap_on_a_mesh_that_misses_the_band_edges_eV": 1.9}}], "clean_fault_r2SCAN": {"energy_mJ_per_m2": -3.8, "expansion_along_the_normal_ang": -0.014, "volume_for_each_site_ang3": 10.31}, "perfect_crystal_r2SCAN": {"space_group": "P6_3mc (186)", "unstrained_cell_to_which_the_indices_refer": {"a_ang": 3.076, "b_ang": 3.076, "c_ang": 10.071, "alpha": 90.0, "beta": 90.0, "gamma": 120.0}, "bulk_modulus_at_fixed_shape_and_sites_GPa": 228, "unstrained_gap_on_its_own_denser_mesh_eV": 2.61}, "structures_r2SCAN": {"about": "The atoms are those nearest the guest, in Å from it, with z along the fault's normal.", "cell_ang": [[9.228, -5.328, 0.0], [0.0, 10.655, 0.0], [-1.538, -0.888, 30.199]], "at_a_height_of_-0.95_ang": ["Sc 0.000 0.000 0.000", "C -1.711 -0.988 -0.718", "C 0.000 1.975 -0.718", "C 1.711 -0.988 -0.719", "C 0.000 0.000 2.113", "Si 1.533 2.695 -0.030", "Si 3.100 -0.020 -0.030", "Si -1.567 -2.675 -0.029", "Si 1.567 -2.675 -0.030", "Si -3.100 -0.020 -0.029", "Si -1.533 2.695 -0.030", "Si -1.540 0.889 2.542", "Si 0.000 -1.778 2.542", "Si 1.540 0.889 2.542", "Si -1.566 -0.904 -2.541", "Si 0.000 1.808 -2.541", "Si 1.565 -0.904 -2.541"], "at_the_reference": ["Sc 0.000 0.000 0.000", "C -1.739 1.004 -0.639", "C 0.000 -2.008 -0.639", "C 1.739 1.004 -0.639", "C 0.000 0.000 2.140", "C -0.001 0.000 -3.042", "Si -1.579 0.911 -2.455", "Si 0.000 -1.823 -2.455", "Si 1.578 0.911 -2.455", "Si 1.570 2.681 0.055", "Si 3.106 0.019 0.055", "Si -1.537 -2.700 0.055", "Si 1.537 -2.700 0.055", "Si -3.107 0.019 0.055", "Si -1.570 2.681 0.055", "Si -1.535 -0.887 2.608", "Si 0.000 1.772 2.608", "Si 1.535 -0.887 2.608"]}, "run_times": ["r²SCAN relaxation of the perfect crystal, in VASP (8 atoms): 614 s on 16 vCPUs (AMD EPYC).", "r²SCAN relaxation of a fault, with single points of it and of the perfect crystal, in VASP, 2 runs (24 to 48 atoms): 585 to 2,014 s each on 32 vCPUs (AMD EPYC, Intel Xeon).", "a search of a guest's sites and forms on the learned potential PET-MAD (288 atoms): 125 s on 16 vCPUs (Intel Xeon).", "r²SCAN runs of the wide cell without a guest, in VASP, 2 runs (288 atoms): 871 to 6,563 s each on 32 vCPUs (AMD EPYC).", "r²SCAN relaxation and single point of a guest at one site, in VASP, 6 runs (288 atoms): 5,147 to 9,597 s each on 32 vCPUs (AMD EPYC).", "HSE06 single points on r²SCAN's structures, in VASP, 4 runs (288 atoms): 2,682 to 2,820 s each on 32 vCPUs (AMD EPYC, Intel Xeon).", "PBEsol search for the perfect crystal's volume, in VASP (8 atoms): 41 s on 16 vCPUs (AMD EPYC).", "PBEsol single points on r²SCAN's structures, in VASP, 4 runs (288 atoms): 319 to 665 s each on 32 vCPUs (AMD EPYC, Intel Xeon)."]}